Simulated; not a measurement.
{"series": "Local modes of Hf_Al–N_O(0) across hosts", "what_changes": "the host", "about": "These values are gathered from the members' own records, and the series may have further members that aren't given here. A pair of members is compared in the methods that have both. The methods disagree on it if two put it in opposite orders, each by more than any stated margin, and it's otherwise too close to tell if one is within that margin. Signs are counted likewise. A percentage is null where the mean size is within the margin. Agreement between methods doesn't show that they're right.", "quantities": [{"quantity": "the harmonic wavenumber of the highest local vibrational mode of the defect's light atoms and their neighbours, in cm⁻¹", "methods_and_checks": ["Plane-wave PAW DFT in VASP, by finite displacements, in cells of 64 to 224 sites. Each method relaxes the defect itself, on one fixed lattice. A mode counts as local only outside the host's phonon bands, so a defect with none may still vibrate faster than one whose mode lies in a gap between them. Another method's value is for the mode that is highest in r²SCAN, though it may not be that method's own highest. It's r²SCAN's value times their ratio, which may be from a smaller cell or fewer k-points. A small v is a vacancy. For modes of heavier atoms, r²SCAN passed a check against 45 measured lines in semiconductors, with none in an oxide. It found no mode for one. Its harmonic values of the rest were 2.0% off on average and 9% at worst, and its changes between defects in one host were 8% off, with the right sign in 269 of the 270 that were over 3%. HSE06 was about 2% off, and PBEsol and RPBE 3 to 4% too low."], "members": [{"member": "rhombohedral LaAlO₃", "note": "In r²SCAN it lies 27% above the host's phonon bands. The light atom with the largest share is N (77%), which is nearest to Al at 1.86 Å and Hf at 1.97 Å. Its structure changed much as it was relaxed.", "r²SCAN": 970.0, "HSE06": 970.0, "PBEsol": 942.0, "RPBE": 957.0}, {"member": "α-Al₂O₃", "note": "In r²SCAN it lies 6% above the host's phonon bands, but so near them that the longest longitudinal optical waves, which the cell lacks, may reach it. The light atom with the largest share is N (65%), which is nearest to Al at 1.84 Å and Al at 1.86 Å. Its form may be metastable in r²SCAN.", "r²SCAN": 926.0, "HSE06": 926.0, "PBEsol": 906.0, "RPBE": 915.0}], "agreement": {"margin": 10.0, "all methods": {"on_each_member's_sign": {"agree": 2, "disagree": 0}, "on_each_pair's_order": {"agree": 1, "disagree": 0}}, "HSE06 against r²SCAN": {"on_each_member's_sign": {"agree": 2, "disagree": 0}, "on_each_pair's_order": {"agree": 1, "disagree": 0}, "mean_difference": 0.0, "mean_absolute_difference_as_percent_of_the_mean_size": 0.0, "mean_absolute_difference_in_changes_between_members_as_percent_of_their_mean_size": 0.0}, "PBEsol against r²SCAN": {"on_each_member's_sign": {"agree": 2, "disagree": 0}, "on_each_pair's_order": {"agree": 1, "disagree": 0}, "mean_difference": -24.0, "mean_absolute_difference_as_percent_of_the_mean_size": 2.5, "mean_absolute_difference_in_changes_between_members_as_percent_of_their_mean_size": 18.2}, "RPBE against r²SCAN": {"on_each_member's_sign": {"agree": 2, "disagree": 0}, "on_each_pair's_order": {"agree": 1, "disagree": 0}, "mean_difference": -12.0, "mean_absolute_difference_as_percent_of_the_mean_size": 1.3, "mean_absolute_difference_in_changes_between_members_as_percent_of_their_mean_size": 4.5}}}]}